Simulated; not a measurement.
{"series": "Adsorption of AcOH on bare HfO₂", "what_changes": "its form and face", "about": "These values are gathered from the members' own records, and the series may have further members that aren't given here. A pair of members is compared in the methods that have both. The methods disagree on it if two put it in opposite orders, each by more than any stated margin, and it's otherwise too close to tell if one is within that margin. Signs are counted likewise. A percentage is null where the mean size is within the margin. Agreement between methods doesn't show that they're right.", "quantities": [{"quantity": "adsorption energy, in eV", "methods_and_checks": ["Plane-wave PAW DFT, with one adsorbate in a periodic slab's cell. A learned potential proposed the poses, r²SCAN+rVV10 relaxed the best, and the other functionals took its lowest structure, which they relaxed again on metals and left as it was elsewhere, so another form may be lower in them. Each value is for the lowest structure found in which the adsorbate stays whole, counted from the clean slab and the free adsorbate, and is negative for binding. A member that reacted in every start, or in effect in its lowest structure, is missing. Reactions weren't searched for and no barrier was calculated, so a member with no remark on a lower product may be only metastable too. Members can also differ in their cell, as each one's coverage shows, and unlike surfaces in their slab's thickness and in how fully they're ended."], "members": [{"member": "bare monoclinic HfO₂(-111)", "note": "0.8 per nm²; O bonded to the surface's Hf at 2.10 Å; the search also met a lower product of a reaction, at -2.98 eV in r²SCAN+rVV10", "r²SCAN+rVV10": -1.73, "rev-vdW-DF2": -1.38, "RPBE-D3": -0.91, "HSE06-D3": -1.66, "ωB97M-V": -1.8}, {"member": "bare monoclinic HfO₂(001)", "note": "0.9 per nm²; O bonded to the surface's Hf at 1.99 Å, hydrogen-bonded, with 1 Hf–O bond of the slab opened; counted from a metastable form of the clean slab; the search also met a lower product of a reaction, at -3.71 eV in r²SCAN+rVV10", "r²SCAN+rVV10": -2.92, "rev-vdW-DF2": -2.45, "RPBE-D3": -1.9, "HSE06-D3": -2.91, "ωB97M-V": -2.97}, {"member": "bare amorphous HfO₂", "note": "0.8 per nm²; O bonded to the surface's Hf at 2.18 Å, hydrogen-bonded, reaching below the outermost atoms; the search also met a lower product of a reaction, at -2.67 eV in r²SCAN+rVV10; its class is unchecked against measurements", "r²SCAN+rVV10": -1.99, "rev-vdW-DF2": -1.7, "RPBE-D3": -1.46, "HSE06-D3": -1.89, "ωB97M-V": -2.02}], "agreement": {"margin": 0.05, "all methods": {"on_each_member's_sign": {"agree": 3, "disagree": 0}, "on_each_pair's_order": {"agree": 3, "disagree": 0}}, "rev-vdW-DF2 against r²SCAN+rVV10": {"on_each_member's_sign": {"agree": 3, "disagree": 0}, "on_each_pair's_order": {"agree": 3, "disagree": 0}, "mean_difference": 0.37, "mean_absolute_difference_as_percent_of_the_mean_size": 16.7, "mean_absolute_difference_in_changes_between_members_as_percent_of_their_mean_size": 15.1}, "RPBE-D3 against r²SCAN+rVV10": {"on_each_member's_sign": {"agree": 3, "disagree": 0}, "on_each_pair's_order": {"agree": 3, "disagree": 0}, "mean_difference": 0.79, "mean_absolute_difference_as_percent_of_the_mean_size": 35.7, "mean_absolute_difference_in_changes_between_members_as_percent_of_their_mean_size": 41.2}, "HSE06-D3 against r²SCAN+rVV10": {"on_each_member's_sign": {"agree": 3, "disagree": 0}, "on_each_pair's_order": {"agree": 3, "disagree": 0}, "mean_difference": 0.06, "mean_absolute_difference_as_percent_of_the_mean_size": 2.7, "mean_absolute_difference_in_changes_between_members_as_percent_of_their_mean_size": 7.6}, "ωB97M-V against r²SCAN+rVV10": {"on_each_member's_sign": {"agree": 3, "disagree": 0}, "on_each_pair's_order": {"agree": 3, "disagree": 0}, "mean_difference": -0.05, "mean_absolute_difference_as_percent_of_the_mean_size": 2.3, "mean_absolute_difference_in_changes_between_members_as_percent_of_their_mean_size": 3.4}}}]}